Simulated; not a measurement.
{"material": "Fm-3m CaO(100) on Pm-3m TlCl(100)", "family": "junctions of semiconductors and insulators", "design": {"substrate": "TlCl", "film": "CaO", "fit": 1}, "method": "One abrupt interface between two stoichiometric slabs in vacuum, at 0 K, with the film strained to the substrate. Indices are on the axes of each space group's standard setting. Each crystal was relaxed beforehand in r²SCAN+rVV10 in VASP. The learned potential PET-MAD ranked its faces and endings, and with D3 chose the arrangement, and but for magnetic metals and some other magnets set the film's thinning and inner displacements and each slab's far face, which DFT holds as they are. r²SCAN+rVV10 in our DFT code (PAW, 480 eV, dipole correction) relaxed up to 6 Å on each side of the interface, and the same atoms of each slab alone, for up to three pairs of endings. The values are those of the pair with the highest work of separation less the cost of its two cuts, which is the potential's less what the bare slabs gain in DFT. Band edges are those of the unstrained bulk crystals in HSE06, plus any spin–orbit shift, lined up by the atoms' potentials in each slab's middle, and followed to the interface along any field there. The spin–orbit shifts of TlCl are HSE06's own, on that build. They're how far the whole zone's edges move, against the mean potential, when the coupling is turned on.", "check_against_measurements": {"summary": "The valence offsets were compared with published measurements on 103 pairs, whatever face was measured, and the conduction offsets on 40, many of them derived from measured gaps. They were 0.91 and 0.93 eV off (root mean square). Half of the valence offsets were within 0.38 eV, but 19 missed by over 1 eV, and the worst by 3.9 eV. Sorted afterwards, those with a face that is said to be made neutral by a partly filled plane, or with a warning of a field, did no better than predicting no change, and those with a gap of over 6 eV were about 1.2 eV off. The work and the dipole are unchecked. About a fifth of the library was added after this comparison: most of its magnets, ordered alloys and semimetals, every crystal of over 24 atoms, and those with Pr, Nd or a noble gas.", "properties": {"valence offset": {"bar": "missed, with a mean error in a change of 0.92 eV, against a bar of 0.35 and 1.76 for predicting no change", "least_change_taken_as_resolved": "0.95 eV"}, "conduction offset": {"bar": "missed, with a mean error in a change of 0.70 eV, against a bar of 0.35 and 1.42 for predicting no change", "least_change_taken_as_resolved": "0.95 eV"}}}, "known_limit": "Our DFT code often warns that a k-mesh, which is shifted off Γ, lacks the crystal's symmetry. For 107 bulk crystals with that warning, the HSE06 gaps were within 0.1 eV of VASP's. Its effect on the slabs is untested.", "warnings": ["Nothing tests how far the two crystals would react in time, or whether this interface could be grown. Other faces, endings or oxygen contents can give very different values."], "caution": "Some of these results are doubtful; see the notes after them.", "substrate": {"formula": "TlCl", "space_group": "Pm-3m", "lattice_lengths_A": [3.796, 3.796, 3.796], "face": "(100)", "cells_in_the_ending": 2, "outer_planes_before_relaxing": "Tl, Cl₂ at 1.9 Å", "on_the_relaxed_bare_face": "each element's outermost atom lies at a depth of 0.0 Å for Tl and 1.5 Å for Cl", "hse06_gap_eV": 2.22, "r2scan_rvv10_gap_without_spin_orbit_coupling_eV": 2.37, "spin_orbit_coupling_included": true, "bare_ionisation_energy_eV": 5.13, "bare_electron_affinity_eV": 2.91}, "film": {"formula": "CaO", "space_group": "Fm-3m", "lattice_lengths_A": [4.793, 4.793, 4.793], "face": "(100)", "cells_in_the_ending": 1, "outer_planes_before_relaxing": "CaO, CaO at 2.4 Å", "on_the_relaxed_bare_face": "each element's outermost atom lies at a depth of 0.0 Å for Ca and 0.0 Å for O", "note": "The lattice lengths are the unstrained crystal's, and the bare levels the strained film's.", "hse06_gap_eV": 5.31, "r2scan_rvv10_gap_without_spin_orbit_coupling_eV": 4.16, "spin_orbit_coupling_included": false, "bare_ionisation_energy_eV": 5.21, "bare_electron_affinity_eV": -0.1}, "fit": "5 cells of CaO(100) on 4 of TlCl(100), with [031] along [001], in 57.6 Å² and 120 atoms; the film is strained by +0.2% and +0.2% in the plane and +0.2% along its normal", "values": {"valence_offset_eV": -0.25, "conduction_offset_eV": 2.84, "work_of_separation_J_per_m2": 0.26, "shortest_distance_across_A": 2.98, "interface_dipole_eV": -0.18, "alignment": "straddling (type I), with the lower conduction edge in TlCl and the higher valence edge in TlCl"}, "standard_errors": {}, "definitions": {"valence_offset_eV": "The film's valence edge less the substrate's.", "conduction_offset_eV": "The film's conduction edge less the substrate's.", "work_of_separation_J_per_m2": "The energy to part the interface into two relaxed slabs, with the film still strained.", "shortest_distance_across_A": "The shortest distance between an atom of the substrate and one of the film.", "interface_dipole_eV": "How far joining raises the film's levels against the substrate's, from where a common vacuum level puts them."}, "search": ["the learned potential PET-MAD, with D3's dispersion, relaxed 32 placings, and has a work of separation of 0.29 J/m² for this one", "TlCl(100) is made neutral by a partly filled outer plane, and ends, before relaxing and in 2 cells of its face, in Tl, Cl₂ at 1.9 Å", "CaO ends, before relaxing and in one cell of its face, in CaO, CaO at 2.4 Å"], "other_endings": [], "bonding": "shortest distance across 2.98 Å (O–Tl, the film's atom first); contacts within 1.17 times their covalent radii and 0.7 Å of both atoms' shortest: Ca–Tl 3.5 per nm² at 3.15 Å, Ca–Cl 1.7 per nm² at 3.25 Å", "structure": {"cell_A": [[0.0, 7.592, 0.0], [-7.592, 0.0, 0.0], [0.0, 0.0, 51.2]], "symbols": "Tl Cl Cl Tl Tl Cl Cl Tl Tl Cl Cl Tl Tl Cl Cl Tl Tl Cl Cl Tl Tl Cl Cl Tl Tl Cl Cl Tl Tl Cl Cl Tl Tl Cl Cl Tl Tl Cl Cl Tl Ca O Ca O Ca O Ca O Ca O Ca O Ca O Ca O Ca O Ca O Ca O Ca O Ca O Ca O Ca O Ca O Ca O Ca O Ca O Ca O Ca O Ca O Ca O Ca O Ca O Ca O Ca O Ca O Ca O Ca O Ca O Ca O Ca O Ca O Ca O Ca O Ca O Ca O Ca O Ca O", "substrate_atoms": 40, "positions_from_the_learned_potential_A": [[-7.59, 7.59, 6.65], [-1.9, 5.69, 8.15], [-5.69, 5.7, 8.15], [-0.0, 0.0, 10.37], [-7.59, 3.8, 9.83], [-1.9, 5.69, 12.04], [-5.69, 5.69, 12.04], [0.0, 0.0, 13.94], [-0.0, 3.8, 13.94], [-1.9, 5.69, 15.84], [-5.69, 5.69, 15.84], [0.0, 0.0, 17.74], [-0.0, 3.8, 17.74], [-1.89, 5.7, 19.75], [-5.68, 5.7, 19.69], [-0.16, 0.16, 22.04], [-7.47, 3.88, 21.32], [-1.87, 5.7, 23.86], [-5.68, 5.71, 23.26], [-7.46, 3.98, 25.03], [-3.79, 3.79, 6.65], [-5.7, 1.89, 8.15], [-1.89, 1.91, 8.15], [-3.8, 3.8, 10.37], [-3.8, 0.0, 9.83], [-5.69, 1.9, 12.04], [-1.9, 1.9, 12.04], [-3.8, 3.8, 13.94], [-3.8, 7.59, 13.94], [-5.69, 1.9, 15.84], [-1.9, 1.9, 15.84], [-3.8, 3.8, 17.74], [-3.8, 7.59, 17.74], [-5.69, 1.91, 19.75], [-1.89, 1.91, 19.69], [-3.61, 3.66, 22.04], [-3.9, 7.54, 21.31], [-5.67, 1.91, 23.55], [-1.86, 1.91, 24.62], [-3.88, 7.44, 25.01], [-4.11, 2.71, 44.55], [-6.39, 3.47, 44.52], [-6.38, 3.47, 42.18], [-4.11, 2.71, 42.17], [-4.11, 2.71, 39.79], [-6.39, 3.47, 39.79], [-6.39, 3.47, 37.39], [-4.11, 2.71, 37.39], [-4.11, 2.71, 34.99], [-6.39, 3.47, 34.99], [-6.39, 3.47, 32.59], [-4.11, 2.71, 32.59], [-4.08, 2.71, 30.21], [-6.39, 3.47, 30.23], [-6.35, 3.45, 27.91], [-4.11, 2.71, 27.91], [-1.07, 4.23, 44.55], [-3.35, 4.99, 44.52], [-3.35, 4.99, 42.18], [-1.07, 4.23, 42.17], [-1.07, 4.23, 39.79], [-3.35, 4.99, 39.79], [-3.35, 4.99, 37.39], [-1.07, 4.23, 37.39], [-1.07, 4.23, 34.99], [-3.35, 4.99, 34.99], [-3.35, 4.99, 32.59], [-1.07, 4.23, 32.59], [-1.08, 4.23, 30.18], [-3.35, 4.99, 30.2], [-3.36, 4.97, 27.8], [-1.06, 4.24, 27.84], [-2.59, 7.26, 44.55], [-4.87, 0.43, 44.52], [-4.87, 0.43, 42.18], [-2.59, 7.27, 42.17], [-2.59, 7.27, 39.79], [-4.87, 0.43, 39.79], [-4.87, 0.43, 37.39], [-2.59, 7.27, 37.39], [-2.59, 7.27, 34.99], [-4.87, 0.43, 34.99], [-4.87, 0.43, 32.59], [-2.59, 7.27, 32.59], [-2.58, 7.27, 30.18], [-4.87, 0.43, 30.23], [-4.91, 0.45, 27.91], [-2.61, 7.25, 27.85], [-7.14, 1.19, 44.55], [-1.83, 1.95, 44.52], [-1.83, 1.95, 42.18], [-7.15, 1.19, 42.17], [-7.15, 1.19, 39.79], [-1.83, 1.95, 39.79], [-1.83, 1.95, 37.39], [-7.15, 1.19, 37.39], [-7.15, 1.19, 34.99], [-1.83, 1.95, 34.99], [-1.83, 1.95, 32.59], [-7.15, 1.19, 32.59], [-7.18, 1.19, 30.21], [-1.83, 1.95, 30.21], [-1.83, 1.95, 27.69], [-7.15, 1.19, 27.91], [-5.63, 5.75, 44.55], [-0.31, 6.51, 44.52], [-0.31, 6.51, 42.18], [-5.63, 5.75, 42.17], [-5.63, 5.75, 39.79], [-0.31, 6.51, 39.79], [-0.31, 6.51, 37.39], [-5.63, 5.75, 37.39], [-5.63, 5.75, 34.99], [-0.31, 6.51, 34.99], [-0.31, 6.51, 32.59], [-5.63, 5.75, 32.59], [-5.63, 5.75, 30.21], [-0.32, 6.5, 30.2], [-0.31, 6.52, 27.79], [-5.63, 5.75, 27.88]], "relaxed_positions_A": [[-7.59, 7.59, 6.65], [-1.9, 5.69, 8.15], [-5.69, 5.7, 8.15], [-0.0, 0.0, 10.37], [-7.59, 3.8, 9.83], [-1.9, 5.69, 12.04], [-5.69, 5.69, 12.04], [0.0, 0.0, 13.94], [0.0, 3.8, 13.94], [-1.9, 5.69, 15.84], [-5.69, 5.69, 15.84], [0.0, 0.0, 17.74], [0.0, 3.8, 17.74], [-1.89, 5.7, 19.68], [-5.69, 5.7, 19.63], [-0.12, 0.19, 21.98], [-7.48, 3.87, 21.33], [-1.88, 5.71, 23.65], [-5.67, 5.71, 23.14], [-7.54, 4.01, 25.01], [-3.79, 3.79, 6.65], [-5.7, 1.89, 8.15], [-1.89, 1.91, 8.15], [-3.8, 3.8, 10.37], [-3.8, 0.0, 9.83], [-5.69, 1.9, 12.04], [-1.9, 1.9, 12.04], [-3.8, 3.8, 13.94], [-3.8, 7.59, 13.94], [-5.69, 1.9, 15.84], [-1.9, 1.9, 15.84], [-3.8, 3.8, 17.74], [-3.8, 7.59, 17.74], [-5.69, 1.9, 19.69], [-1.89, 1.9, 19.62], [-3.64, 3.64, 21.97], [-3.87, 7.54, 21.32], [-5.67, 1.91, 23.45], [-1.87, 1.92, 24.42], [-3.81, 7.42, 24.99], [-4.11, 2.7, 44.5], [-6.39, 3.46, 44.47], [-6.39, 3.46, 42.14], [-4.12, 2.71, 42.13], [-4.11, 2.71, 39.75], [-6.39, 3.47, 39.75], [-6.39, 3.47, 37.35], [-4.11, 2.71, 37.35], [-4.11, 2.71, 34.95], [-6.39, 3.47, 34.95], [-6.39, 3.47, 32.55], [-4.11, 2.71, 32.55], [-4.09, 2.7, 30.17], [-6.39, 3.47, 30.17], [-6.35, 3.44, 27.87], [-4.11, 2.7, 27.86], [-1.08, 4.22, 44.5], [-3.36, 4.98, 44.47], [-3.35, 4.98, 42.14], [-1.08, 4.22, 42.13], [-1.08, 4.22, 39.75], [-3.36, 4.98, 39.75], [-3.36, 4.98, 37.35], [-1.08, 4.22, 37.35], [-1.08, 4.22, 34.95], [-3.36, 4.98, 34.95], [-3.36, 4.98, 32.55], [-1.08, 4.22, 32.55], [-1.08, 4.22, 30.14], [-3.35, 4.99, 30.14], [-3.37, 4.97, 27.77], [-1.06, 4.23, 27.76], [-2.59, 7.26, 44.5], [-4.87, 0.43, 44.47], [-4.87, 0.43, 42.14], [-2.6, 7.26, 42.13], [-2.6, 7.26, 39.75], [-4.87, 0.43, 39.75], [-4.87, 0.43, 37.35], [-2.6, 7.26, 37.35], [-2.6, 7.26, 34.95], [-4.87, 0.43, 34.95], [-4.87, 0.43, 32.55], [-2.6, 7.26, 32.55], [-2.59, 7.27, 30.14], [-4.88, 0.43, 30.17], [-4.92, 0.45, 27.87], [-2.61, 7.25, 27.77], [-7.15, 1.18, 44.5], [-1.84, 1.94, 44.47], [-1.84, 1.95, 42.14], [-7.15, 1.19, 42.13], [-7.15, 1.19, 39.75], [-1.84, 1.95, 39.75], [-1.84, 1.95, 37.35], [-7.15, 1.19, 37.35], [-7.15, 1.19, 34.95], [-1.84, 1.95, 34.95], [-1.84, 1.95, 32.55], [-7.15, 1.19, 32.55], [-7.18, 1.19, 30.17], [-1.84, 1.95, 30.14], [-1.84, 1.94, 27.67], [-7.15, 1.19, 27.86], [-5.63, 5.74, 44.5], [-0.32, 6.5, 44.47], [-0.32, 6.5, 42.14], [-5.63, 5.74, 42.13], [-5.63, 5.74, 39.75], [-0.32, 6.5, 39.75], [-0.32, 6.5, 37.35], [-5.63, 5.74, 37.35], [-5.63, 5.74, 34.95], [-0.32, 6.5, 34.95], [-0.32, 6.5, 32.55], [-5.63, 5.74, 32.55], [-5.63, 5.74, 30.17], [-0.33, 6.5, 30.14], [-0.31, 6.52, 27.77], [-5.63, 5.74, 27.84]], "largest_force_eV_per_A": 0.025}, "notes_on_the_results": {"warnings": ["TlCl's bare levels, and so the dipole, are those of its partly filled plane, and may be far from a real surface's. So may the line-up, where the crystals hardly bond.", "The comparison with measurements had no search of the whole zone, and took every spin–orbit shift from r²SCAN, so it doesn't test how the edges of TlCl are found here."]}, "run_times": ["structure search with the learned potential PET-MAD and D3 (120 atoms): 149 s on 16 vCPUs (AMD EPYC).", "r²SCAN+rVV10 potentials and edges of a bulk crystal in our DFT code, 2 runs (2 atoms): 4 s each on 16 vCPUs (AMD EPYC).", "HSE06 band edges of a bulk crystal in our DFT code, 2 runs (2 atoms): 4 to 9 s each on 16 vCPUs (AMD EPYC).", "r²SCAN+rVV10 relaxation of a slab in our DFT code, 3 runs (40 to 120 atoms): 40 to 404 s each on 16 vCPUs (Intel Xeon).", "r²SCAN+rVV10 single point of a slab in our DFT code, 3 runs (40 to 120 atoms): 19 to 363 s each on 16 vCPUs (AMD EPYC).", "HSE06 band edges of TlCl, at listed points and over the zone, in our DFT code (2 atoms): 6 s on 16 vCPUs (AMD EPYC).", "HSE06 band edges of TlCl over the zone, without and with spin–orbit coupling, each started from r²SCAN, in our DFT code (2 atoms): 19 s on 16 vCPUs (Intel Xeon).", "HSE06 band edges of CaO, at listed points and over the zone, in our DFT code (2 atoms): 11 s on 16 vCPUs (AMD EPYC)."]}